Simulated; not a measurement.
{"formula": "Mo3MnB4", "space_group": "Pmm2", "property": "orbital make-up of the electronic states", "method": {"name": "r²SCAN, with Löwdin's projections of the states", "program": "our DFT code", "known_error": "In our tests on 61 crystals, our DFT code and VASP agreed within 0.05 eV on a centre and 1 point on a share nine times in ten, but another choice of orbitals often changes a share by 10 to 60% of itself, and typically moves a centre by 0.1 eV, or by 0.3 for an early metal's d and 0.7 for a metal's p."}, "notes": ["Our DFT code projects the states on free atoms' orbitals, made orthogonal by Löwdin's method, and our own script averages over energy, so counts and shares are approximate.", "A shell's centre is the mean energy of the middle 80% of its filled states, over all its element's atoms, and its marks are the means around their 10% and 90% points. Its count includes its share of the bonds, so a formally empty shell has one too.", "Energies are from the Fermi level, and states are counted down to −12 eV, or −17 for Mo 4d and B 2p. A shell may have gaps between its marks, so its centre is a mean and needn't be a level. Weight in a distant band can pull a mark far out, and the centre too.", "Densities of states are of both spins, and are converged to about 5%, except beside narrow peaks and in dips. Those at the Fermi level are averaged over about 0.1 eV, so beside a steep edge they take in its tail.", "The rest of the states lies in shells that aren't named, such as most elements' outer s, or in no orbital, as between the atoms. Most metals' empty p shells aren't projected on, so their neighbours' counts and shares take in part of that weight.", "The remaining notes are on the crystal's structure and ground state.", "r²SCAN can give a metal moments that are too large, or that the real one lacks, and can choose the wrong order."], "caution": "The crystal's structure or ground state is in some doubt; see the notes after the results.", "values": {"filled_shells": {"Mo 4d": {"electrons_per_atom": 5.2, "centre_eV": -3.76, "lower_mark_eV": -7.7, "upper_mark_eV": -0.9}, "Mn 3d": {"electrons_per_atom": 5.7, "centre_eV": -2.93, "lower_mark_eV": -5.5, "upper_mark_eV": -0.9}, "B 2p": {"electrons_per_atom": 2.5, "centre_eV": -5.34, "lower_mark_eV": -9.5, "upper_mark_eV": -2.5}}, "states_at_the_fermi_level_per_eV_per_atom": 0.32, "mean_states_per_eV_per_atom_in_ranges_from_the_fermi_level": {"−1.5 to 0 eV": 0.35, "−0.3 to 0 eV": 0.34, "0 to 0.3 eV": 0.38, "0 to 1.5 eV": 0.48}, "shares_at_the_fermi_level_percent": {"Mo 4d": 63, "Mn 3d": 23, "B 2p": 12, "the rest": 3}, "states_at_the_fermi_level_per_eV_per_atom_of_its_element": {"Mo 4d": 0.54, "Mn 3d": 0.58, "B 2p": 0.074}}, "structure": {"cell": {"a": 3.06, "b": 3.13, "c": 8.296}, "sites": [["Mo", "1a", 0, 0, 0], ["Mo", "1b", 0, 0.5, 0.49], ["Mo", "1c", 0.5, 0, 0.7039], ["Mn", "1d", 0.5, 0.5, 0.2111], ["B", "1a", 0, 0, 0.2794], ["B", "1b", 0, 0.5, 0.7934], ["B", "1c", 0.5, 0, 0.4008], ["B", "1d", 0.5, 0.5, 0.9174]], "relaxed_in": "r²SCAN", "starting_structure": "a guess, made by putting other elements into another crystal's structure, and relaxing or resizing it with learned potentials"}, "ground_state": {"method": "r²SCAN", "program": "our DFT code", "energy_above_hull_meV_per_atom": 10, "magnetic_order": "ferromagnetic"}, "notes_on_the_results": {"notes": ["Within 1.5 eV of the Fermi level the density of states, per eV and atom and averaged over about 0.1 eV, is highest (0.68) at the upper end of that range. Within 1.5 eV of the Fermi level it is lowest (0.28) at −1.05 eV.", "The remaining notes are on the crystal's structure and ground state.", "Learned potentials relaxed some other structures of this formula and put them higher, and DFT didn't calculate them, so one may still be lower."]}, "run_times": {"this_property": ["Our DFT code, r²SCAN single point with density of states (8 atoms, 660 k-points, 3,528-point k-mesh for the density of states, spin-polarised): 56 s on 16 vCPUs (AMD EPYC)."]}}